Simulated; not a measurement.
{"formula": "La2SiO4Te", "space_group": "Pbcm", "property": "orbital make-up of the electronic states", "method": {"name": "r²SCAN, with Löwdin's projections of the states", "program": "our DFT code", "known_error": "In our tests on 61 crystals, our DFT code and VASP agreed within 0.05 eV on a centre and 1 point on a share nine times in ten, but another choice of orbitals often changes a share by 10 to 60% of itself, and typically moves a centre by 0.1 eV, or by 0.3 for an early metal's d and 0.7 for a metal's p."}, "notes": ["Our DFT code projects the states on free atoms' orbitals, made orthogonal by Löwdin's method, and our own script averages over energy, so counts and shares are approximate.", "A shell's centre is the mean energy of the middle 80% of its filled states, over all its element's atoms, and its marks are the means around their 10% and 90% points. Its count includes its share of the bonds, so a formally empty shell has one too.", "What a shell has below the lowest energy that is counted, as in the 2s bands of N, O and F, is left out, so its count can be short.", "Energies are from the valence-band top, and states are counted down to −12 eV, or −17 for Te 5s. A shell may have gaps between its marks, so its centre is a mean and needn't be a level. Weight in a distant band can pull a mark far out, and the centre too.", "The shares of the highest filled and the lowest empty state are means over any states that are degenerate with them. Those within 0.3 eV can differ, since a flatter band nearby can outweigh that state.", "The rest of the states lies in shells that aren't named, such as most elements' outer s, or in no orbital, as between the atoms. Most metals' empty p shells aren't projected on, so their neighbours' counts and shares take in part of that weight.", "The d shell of La is wide enough to take in part of the neighbours' states, so its weight in the filled states can be too high.", "The f shell of La is empty in the free atom, so its count is mixed in from other states, and its weight in the filled states depends much on the projection.", "r²SCAN puts the empty f levels of La too low, so their share of the lowest empty states can be too high.", "These states are calculated without spin–orbit coupling, which would split Te 5p.", "The remaining notes are on the crystal's structure and ground state.", "The gap in r²SCAN is typically 20 to 30% too narrow, by our tests."], "values": {"filled_shells": {"La 5d": {"electrons_per_atom": 1.3, "centre_eV": -4.19, "lower_mark_eV": -8.0, "upper_mark_eV": -1.2}, "La 4f": {"electrons_per_atom": 0.2, "centre_eV": -3.28, "lower_mark_eV": -6.4, "upper_mark_eV": -0.9}, "Si 3p": {"electrons_per_atom": 0.9, "centre_eV": -6.3, "lower_mark_eV": -6.7, "upper_mark_eV": -5.1}, "O 2p": {"electrons_per_atom": 4.9, "centre_eV": -4.7, "lower_mark_eV": -7.0, "upper_mark_eV": -3.2}, "Te 5s": {"electrons_per_atom": 1.7, "centre_eV": -10.16, "lower_mark_eV": -10.4, "upper_mark_eV": -9.2}, "Te 5p": {"electrons_per_atom": 4.6, "centre_eV": -1.51, "lower_mark_eV": -3.1, "upper_mark_eV": -0.6}}, "shares_within_0.3_eV_of_the_valence_band_top_percent": {"Te 5p": 77, "La 5d": 12, "La 4f": 4, "O 2p": 4, "the rest": 2}, "shares_within_0.3_eV_of_the_conduction_band_bottom_percent": {"La 4f": 80, "La 5d": 15, "O 2p": 1, "the rest": 3}, "shares_of_the_highest_filled_state_percent": {"Te 5p": 79, "La 5d": 10, "O 2p": 5, "La 4f": 4, "the rest": 2}, "shares_of_the_lowest_empty_state_percent": {"La 4f": 57, "La 5d": 37, "O 2p": 1, "the rest": 4}}, "structure": {"cell": {"a": 6.433, "b": 7.373, "c": 11.386}, "sites": [["La", "4c", 0.1114, 0.25, 0], ["La", "4d", 0.3895, 0.5423, 0.25], ["Si", "4c", 0.6131, 0.25, 0], ["O", "8e", 0.2351, 0.5814, 0.0358], ["O", "8e", 0.4547, 0.2273, 0.613], ["Te", "4d", 0.0986, 0.932, 0.25]], "relaxed_in": "r²SCAN", "starting_structure": "a guess, made by putting other elements into another crystal's structure, and relaxing or resizing it with learned potentials"}, "ground_state": {"method": "r²SCAN", "program": "our DFT code", "energy_above_hull_meV_per_atom": 0, "magnetic_order": "none"}, "run_times": {"this_property": ["Our DFT code, r²SCAN single point with density of states (32 atoms, 48 k-points, 360-point k-mesh for the density of states): 97 s on 16 vCPUs (Intel Xeon)."]}}